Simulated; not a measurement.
{"material": "C2/c Ta₂O₅(100) on P3₁21 Te(10-10)", "family": "junctions of semiconductors and insulators", "design": {"substrate": "Te", "film": "Ta2O5", "fit": 1}, "method": "One abrupt interface between two stoichiometric slabs in vacuum, at 0 K, with the film strained to the substrate. Indices are on the axes of each space group's standard setting. Each crystal was relaxed beforehand in r²SCAN+rVV10 in VASP. The learned potential PET-MAD ranked its faces and endings, and with D3 chose the arrangement, and but for magnetic metals and some other magnets set the film's thinning and inner displacements and each slab's far face, which DFT holds as they are. r²SCAN+rVV10 in our DFT code (PAW, 480 eV, dipole correction) relaxed up to 6 Å on each side of the interface, and the same atoms of each slab alone, for up to three pairs of endings. The values are those of the pair with the highest work of separation less the cost of its two cuts, which is the potential's less what the bare slabs gain in DFT. Band edges are those of the unstrained bulk crystals in HSE06, plus any spin–orbit shift from r²SCAN in VASP, lined up by the atoms' potentials in each slab's middle, and followed to the interface along any field there.", "check_against_measurements": {"summary": "The valence offsets were compared with published measurements on 103 pairs, whatever face was measured, and the conduction offsets on 40, many of them derived from measured gaps. They were 0.91 and 0.93 eV off (root mean square). Half of the valence offsets were within 0.38 eV, but 19 missed by over 1 eV, and the worst by 3.9 eV. Sorted afterwards, those with a face that is said to be made neutral by a partly filled plane, or with a warning of a field, did no better than predicting no change, and those with a gap of over 6 eV were about 1.2 eV off. The work and the dipole are unchecked. About a fifth of the library was added after this comparison: most of its magnets, ordered alloys and semimetals, every crystal of over 24 atoms, and those with Pr, Nd or a noble gas.", "properties": {"valence offset": {"bar": "missed, with a mean error in a change of 0.92 eV, against a bar of 0.35 and 1.76 for predicting no change", "least_change_taken_as_resolved": "0.95 eV"}, "conduction offset": {"bar": "missed, with a mean error in a change of 0.70 eV, against a bar of 0.35 and 1.42 for predicting no change", "least_change_taken_as_resolved": "0.95 eV"}}}, "known_limit": "Our DFT code often warns that a k-mesh, which is shifted off Γ, lacks the crystal's symmetry. For 107 bulk crystals with that warning, the HSE06 gaps were within 0.1 eV of VASP's. Its effect on the slabs is untested.", "warnings": ["This is the B form of Ta₂O₅, which is made under pressure, and not the form of usual films.", "Nothing tests how far the two crystals would react in time, or whether this interface could be grown. Other faces, endings or oxygen contents can give very different values."], "substrate": {"formula": "Te", "space_group": "P3_121", "lattice_lengths_A": [4.467, 4.467, 5.95], "face": "(10-10)", "cells_in_the_ending": 1, "outer_planes_before_relaxing": "Te, Te at 1.0 Å, Te at 2.1 Å", "hse06_gap_eV": 0.41, "r2scan_rvv10_gap_without_spin_orbit_coupling_eV": 0.34, "spin_orbit_coupling_included": true, "bare_ionisation_energy_eV": 4.7, "bare_electron_affinity_eV": 4.29}, "film": {"formula": "Ta2O5", "space_group": "C2/c", "lattice_lengths_A": [12.798, 4.838, 5.511], "face": "(100)", "cells_in_the_ending": 1, "outer_planes_before_relaxing": "O₂, Ta₂ at 0.8 Å, O₂ at 1.2 Å, O₂ at 2.5 Å", "on_the_relaxed_bare_face": "each element's outermost atom lies at a depth of 0.0 Å for O and 0.9 Å for Ta", "note": "The lattice lengths are the unstrained crystal's, and the bare levels the strained film's.", "hse06_gap_eV": 4.69, "r2scan_rvv10_gap_without_spin_orbit_coupling_eV": 3.68, "spin_orbit_coupling_included": true, "bare_ionisation_energy_eV": 8.85, "bare_electron_affinity_eV": 4.16}, "fit": "4 cells of Ta₂O₅(100) on 4 of Te(10-10), with [011] along [1-21-3], in 106.3 Å² and 240 atoms; the film is strained by +4.9% and −5.0% in the plane and +0.1% along its normal", "values": {"valence_offset_eV": -3.85, "conduction_offset_eV": 0.42, "work_of_separation_J_per_m2": 0.3, "shortest_distance_across_A": 2.84, "interface_dipole_eV": 0.3, "alignment": "straddling (type I), with the lower conduction edge in Te and the higher valence edge in Te"}, "standard_errors": {}, "definitions": {"valence_offset_eV": "The film's valence edge less the substrate's.", "conduction_offset_eV": "The film's conduction edge less the substrate's.", "work_of_separation_J_per_m2": "The energy to part the interface into two relaxed slabs, with the film still strained.", "shortest_distance_across_A": "The shortest distance between an atom of the substrate and one of the film.", "interface_dipole_eV": "How far joining raises the film's levels against the substrate's, from where a common vacuum level puts them."}, "search": ["the learned potential PET-MAD, with D3's dispersion, relaxed 32 placings, and has a work of separation of 0.33 J/m² for this one", "Te ends, before relaxing and in one cell of its face, in Te, Te at 1.0 Å, Te at 2.1 Å", "Ta₂O₅ ends, before relaxing and in one cell of its face, in O₂, Ta₂ at 0.8 Å, O₂ at 1.2 Å, O₂ at 2.5 Å"], "other_endings": [], "bonding": "shortest distance across 2.84 Å (O–Te, the film's atom first); contacts within 1.17 times their covalent radii and 0.7 Å of both atoms' shortest: Ta–Te 1.9 per nm² at 3.30–3.51 Å", "structure": {"cell_A": [[4.467, 5.95, 0.0], [-13.4, 5.95, 0.0], [0.0, 0.0, 56.0]], "symbols": "Te Te Te Te Te Te Te Te Te Te Te Te Te Te Te Te Te Te Te Te Te Te Te Te Te Te Te Te Te Te Te Te Te Te Te Te Te Te Te Te Te Te Te Te Te Te Te Te Te Te Te Te Te Te Te Te Te Te Te Te Te Te Te Te Te Te Te Te Te Te Te Te O O Ta Ta O O O O O O Ta Ta O O O O Ta Ta O O O O O O Ta Ta O O O O Ta Ta O O O O O O Ta Ta O O O O Ta Ta O O O O O O Ta Ta O O O O Ta Ta O O O O O O Ta Ta O O O O Ta Ta O O O O O O Ta Ta O O O O Ta Ta O O O O O O Ta Ta O O O O Ta Ta O O O O O O Ta Ta O O O O Ta Ta O O O O O O Ta Ta O O O O Ta Ta O O O O O O Ta Ta O O O O Ta Ta O O O O O O Ta Ta O O O O Ta Ta O O O O O O Ta Ta O O", "substrate_atoms": 72, "positions_from_the_learned_potential_A": [[-6.18, 5.84, 7.2], [-7.86, 7.85, 8.11], [-6.12, 9.83, 9.22], [-8.36, 5.94, 11.12], [-5.65, 7.93, 12.13], [-8.34, 9.92, 13.16], [-6.11, 5.95, 14.97], [-7.88, 7.93, 16.0], [-6.11, 9.92, 17.03], [-8.34, 5.95, 18.84], [-5.65, 7.93, 19.87], [-8.34, 9.92, 20.9], [-6.11, 5.95, 22.71], [-7.88, 7.93, 23.74], [-6.12, 9.92, 24.76], [-8.51, 6.07, 26.54], [-5.7, 8.0, 27.7], [-8.47, 9.96, 28.69], [-1.72, 5.84, 7.2], [-3.4, 7.85, 8.11], [-6.12, 3.88, 9.22], [-3.89, 5.94, 11.12], [-1.18, 7.93, 12.13], [-8.34, 3.97, 13.16], [-1.64, 5.95, 14.97], [-3.42, 7.93, 16.0], [-6.11, 3.97, 17.03], [-3.87, 5.95, 18.84], [-1.18, 7.93, 19.87], [-8.34, 3.97, 20.9], [-1.64, 5.95, 22.71], [-3.42, 7.93, 23.74], [-6.14, 3.99, 24.77], [-3.93, 6.02, 26.57], [-1.25, 8.02, 27.8], [-8.52, 4.15, 28.57], [-10.65, 5.84, 7.2], [1.07, 1.9, 8.11], [2.82, 3.88, 9.22], [-12.83, 5.94, 11.12], [-10.12, 7.93, 12.13], [0.59, 3.97, 13.16], [-10.57, 5.95, 14.97], [1.05, 1.98, 16.0], [2.83, 3.97, 17.03], [-12.81, 5.95, 18.84], [-10.12, 7.93, 19.87], [0.59, 3.97, 20.9], [-10.57, 5.95, 22.71], [1.05, 1.98, 23.74], [2.8, 3.98, 24.77], [-12.9, 5.96, 26.7], [-10.24, 8.0, 27.7], [0.34, 3.88, 28.79], [2.75, 5.84, 7.2], [-3.4, 1.9, 8.11], [-1.65, 3.88, 9.22], [0.57, 5.94, 11.12], [-1.18, 1.98, 12.13], [-3.87, 3.97, 13.16], [2.83, 5.95, 14.97], [-3.42, 1.98, 16.0], [-1.64, 3.97, 17.03], [0.59, 5.95, 18.84], [-1.18, 1.98, 19.87], [-3.87, 3.97, 20.9], [2.83, 5.95, 22.71], [-3.42, 1.98, 23.74], [-1.66, 3.97, 24.75], [0.43, 5.93, 26.84], [-1.36, 1.96, 27.71], [-3.87, 4.01, 28.55], [-12.21, 7.44, 48.8], [-2.69, 5.09, 48.74], [-0.47, 2.02, 47.92], [-3.91, 3.79, 47.92], [-2.24, 2.83, 47.78], [0.52, 3.69, 47.78], [-4.01, 4.42, 46.14], [-0.25, 1.44, 46.14], [-1.8, 3.26, 44.85], [-4.47, 2.06, 44.83], [-3.51, 3.77, 44.42], [-0.14, 2.27, 44.42], [0.08, 5.56, 43.58], [-1.74, 0.97, 43.58], [-3.42, 2.91, 42.52], [-0.48, 3.04, 42.51], [0.17, 4.71, 41.67], [-2.08, 1.74, 41.67], [-1.55, 5.18, 41.26], [1.1, 6.44, 41.28], [-1.87, 2.56, 39.95], [0.7, 4.11, 39.94], [0.38, 1.49, 38.63], [-3.4, 4.7, 38.61], [-1.34, 1.96, 38.21], [-4.68, 3.43, 38.21], [-3.34, 2.27, 37.37], [-0.69, 3.63, 37.37], [-1.26, 1.08, 36.31], [-5.03, 4.22, 36.32], [1.21, 7.36, 35.48], [-1.03, 4.39, 35.45], [0.63, 3.42, 35.03], [-2.28, 3.11, 35.05], [-0.92, 5.18, 33.67], [1.74, 6.73, 33.73], [-4.48, 2.39, 32.15], [-1.68, 2.99, 31.98], [-0.69, 4.66, 31.88], [-2.82, 1.4, 31.97], [-2.43, 5.23, 31.05], [-11.94, 7.58, 31.14], [-5.51, 4.46, 48.8], [-9.39, 8.07, 48.74], [-7.17, 5.0, 47.92], [-10.61, 6.76, 47.92], [-8.94, 5.8, 47.78], [-6.18, 6.67, 47.78], [-10.71, 7.39, 46.14], [-6.95, 4.41, 46.14], [-8.5, 6.23, 44.85], [-11.17, 5.04, 44.83], [-10.21, 6.75, 44.42], [-6.84, 5.25, 44.42], [-6.62, 8.54, 43.58], [-8.44, 3.94, 43.58], [-10.12, 5.89, 42.52], [-7.18, 6.02, 42.51], [-6.53, 7.68, 41.67], [-8.78, 4.72, 41.67], [-8.25, 8.15, 41.26], [-5.6, 9.41, 41.28], [-8.57, 5.53, 39.95], [-6.0, 7.09, 39.94], [-6.32, 4.46, 38.63], [-10.1, 7.67, 38.61], [-8.04, 4.93, 38.21], [-11.38, 6.41, 38.21], [-10.04, 5.25, 37.37], [-7.39, 6.6, 37.37], [-7.97, 4.06, 36.32], [-11.72, 7.2, 36.3], [-5.49, 10.33, 35.47], [-7.74, 7.35, 35.48], [-6.07, 6.4, 35.04], [-8.98, 6.08, 35.05], [-7.64, 8.18, 33.72], [-5.01, 9.71, 33.71], [-11.18, 5.36, 32.06], [-8.32, 5.88, 32.0], [-7.38, 7.59, 31.97], [-9.55, 4.35, 31.93], [-9.09, 8.12, 31.09], [-5.28, 4.62, 31.26], [0.07, 5.95, 48.8], [-3.81, 9.55, 48.74], [-1.59, 6.48, 47.92], [-5.03, 8.25, 47.92], [-3.36, 7.29, 47.78], [-0.59, 8.16, 47.78], [-5.13, 8.88, 46.14], [-1.37, 5.9, 46.14], [-2.92, 7.72, 44.85], [-5.58, 6.52, 44.83], [-4.62, 8.24, 44.42], [-1.25, 6.74, 44.42], [-5.5, 4.08, 43.58], [-2.86, 5.43, 43.58], [-4.53, 7.37, 42.52], [-1.59, 7.5, 42.51], [-5.42, 3.22, 41.67], [-3.2, 6.21, 41.67], [-7.14, 3.69, 41.26], [-4.48, 4.95, 41.28], [-2.99, 7.02, 39.95], [-4.88, 2.62, 39.94], [-0.74, 5.95, 38.63], [-4.51, 9.16, 38.61], [-2.46, 6.42, 38.21], [-5.79, 7.9, 38.21], [-4.45, 6.74, 37.37], [-1.81, 8.09, 37.37], [-2.37, 5.55, 36.3], [-6.14, 8.68, 36.3], [-4.38, 5.86, 35.5], [-2.17, 8.83, 35.5], [-0.49, 7.88, 35.03], [-3.43, 7.58, 35.07], [-6.5, 3.81, 33.82], [-3.84, 5.19, 33.79], [-5.57, 6.91, 32.14], [-2.72, 7.4, 32.33], [-6.22, 3.19, 32.07], [-3.91, 5.94, 32.07], [-3.5, 9.43, 31.17], [0.38, 6.13, 31.1], [-6.63, 8.93, 48.8], [2.89, 6.58, 48.74], [-8.29, 9.46, 47.92], [1.67, 5.28, 47.92], [-10.06, 10.27, 47.78], [-7.29, 11.13, 47.78], [1.57, 5.91, 46.14], [-8.07, 8.87, 46.14], [-9.62, 10.69, 44.85], [1.12, 3.55, 44.83], [2.08, 5.26, 44.42], [-7.95, 9.71, 44.42], [-12.2, 7.05, 43.58], [-9.56, 8.41, 43.58], [2.17, 4.4, 42.52], [-8.29, 10.48, 42.51], [-12.12, 6.2, 41.67], [-9.9, 9.18, 41.67], [-0.44, 0.72, 41.26], [-11.18, 7.92, 41.28], [-9.69, 10.0, 39.95], [-11.58, 5.6, 39.94], [-7.44, 8.93, 38.63], [2.19, 6.18, 38.61], [-9.16, 9.4, 38.21], [0.91, 4.92, 38.21], [2.25, 3.76, 37.37], [-8.51, 11.07, 37.37], [-9.08, 8.52, 36.31], [0.56, 5.71, 36.29], [-11.07, 8.85, 35.49], [-8.86, 11.82, 35.47], [-7.19, 10.85, 35.03], [3.3, 4.6, 35.05], [0.21, 0.78, 33.74], [-10.56, 8.2, 33.74], [1.1, 3.92, 32.1], [-9.47, 10.39, 32.15], [-12.95, 6.16, 31.97], [-10.64, 8.87, 32.0], [-1.25, 0.66, 31.1], [-6.37, 9.02, 31.11]], "relaxed_positions_A": [[-6.18, 5.84, 7.2], [-7.86, 7.85, 8.11], [-6.12, 9.83, 9.22], [-8.36, 5.94, 11.12], [-5.65, 7.93, 12.13], [-8.34, 9.92, 13.16], [-6.11, 5.95, 14.97], [-7.88, 7.93, 16.0], [-6.11, 9.92, 17.03], [-8.34, 5.95, 18.84], [-5.65, 7.93, 19.87], [-8.34, 9.92, 20.9], [-6.11, 5.95, 22.71], [-7.88, 7.93, 23.74], [-6.12, 9.95, 24.74], [-8.48, 6.06, 26.5], [-5.77, 7.95, 27.59], [-8.51, 9.96, 28.61], [-1.72, 5.84, 7.2], [-3.4, 7.85, 8.11], [-6.12, 3.88, 9.22], [-3.89, 5.94, 11.12], [-1.18, 7.93, 12.13], [-8.34, 3.97, 13.16], [-1.64, 5.95, 14.97], [-3.42, 7.93, 16.0], [-6.11, 3.97, 17.03], [-3.87, 5.95, 18.84], [-1.18, 7.93, 19.87], [-8.34, 3.97, 20.9], [-1.64, 5.95, 22.71], [-3.42, 7.93, 23.74], [-6.13, 4.0, 24.75], [-3.92, 6.01, 26.52], [-1.32, 7.99, 27.7], [-8.58, 4.12, 28.49], [-10.65, 5.84, 7.2], [1.07, 1.9, 8.11], [2.82, 3.88, 9.22], [-12.83, 5.94, 11.12], [-10.12, 7.93, 12.13], [0.59, 3.97, 13.16], [-10.57, 5.95, 14.97], [1.05, 1.98, 16.0], [2.83, 3.97, 17.03], [-12.81, 5.95, 18.84], [-10.12, 7.93, 19.87], [0.59, 3.97, 20.9], [-10.57, 5.95, 22.71], [1.05, 1.98, 23.74], [2.8, 3.99, 24.76], [-12.9, 5.98, 26.67], [-10.3, 7.95, 27.61], [0.32, 3.88, 28.73], [2.75, 5.84, 7.2], [-3.4, 1.9, 8.11], [-1.65, 3.88, 9.22], [0.57, 5.94, 11.12], [-1.18, 1.98, 12.13], [-3.87, 3.97, 13.16], [2.83, 5.95, 14.97], [-3.42, 1.98, 16.0], [-1.64, 3.97, 17.03], [0.59, 5.95, 18.84], [-1.18, 1.98, 19.87], [-3.87, 3.97, 20.9], [2.83, 5.95, 22.71], [-3.42, 1.98, 23.74], [-1.66, 3.98, 24.75], [0.45, 5.94, 26.82], [-1.44, 1.94, 27.65], [-3.95, 4.02, 28.48], [-12.18, 7.42, 48.76], [-2.66, 5.07, 48.7], [-0.44, 2.0, 47.88], [-3.88, 3.77, 47.88], [-2.21, 2.81, 47.74], [0.55, 3.68, 47.74], [-3.98, 4.4, 46.1], [-0.22, 1.42, 46.1], [-1.77, 3.24, 44.81], [-4.44, 2.04, 44.79], [-3.48, 3.76, 44.38], [-0.11, 2.26, 44.38], [0.11, 5.55, 43.54], [-1.71, 0.95, 43.54], [-3.39, 2.9, 42.47], [-0.45, 3.02, 42.47], [0.2, 4.69, 41.63], [-2.05, 1.73, 41.63], [-1.52, 5.16, 41.22], [1.13, 6.42, 41.24], [-1.84, 2.54, 39.91], [0.73, 4.1, 39.9], [0.41, 1.47, 38.58], [-3.36, 4.68, 38.57], [-1.31, 1.94, 38.17], [-4.65, 3.42, 38.17], [-3.31, 2.26, 37.33], [-0.66, 3.61, 37.33], [-1.23, 1.06, 36.27], [-5.0, 4.2, 36.29], [1.26, 7.35, 35.42], [-0.99, 4.4, 35.38], [0.67, 3.41, 35.0], [-2.23, 3.1, 35.01], [-0.88, 5.15, 33.62], [1.77, 6.71, 33.69], [-4.42, 2.4, 32.15], [-1.62, 2.97, 31.94], [-0.62, 4.66, 31.79], [-2.78, 1.4, 31.92], [-2.39, 5.2, 31.02], [-11.92, 7.56, 31.13], [-5.48, 4.45, 48.76], [-9.36, 8.05, 48.7], [-7.14, 4.98, 47.88], [-10.58, 6.75, 47.88], [-8.91, 5.79, 47.74], [-6.15, 6.65, 47.74], [-10.68, 7.38, 46.1], [-6.92, 4.39, 46.1], [-8.47, 6.21, 44.81], [-11.14, 5.02, 44.79], [-10.18, 6.73, 44.38], [-6.8, 5.23, 44.38], [-6.59, 8.52, 43.54], [-8.41, 3.93, 43.54], [-10.09, 5.87, 42.47], [-7.15, 6.0, 42.47], [-6.5, 7.67, 41.63], [-8.75, 4.7, 41.63], [-8.22, 8.14, 41.22], [-5.57, 9.4, 41.24], [-8.54, 5.52, 39.91], [-5.97, 7.07, 39.9], [-6.29, 4.45, 38.58], [-10.06, 7.65, 38.57], [-8.01, 4.92, 38.17], [-11.35, 6.39, 38.17], [-10.01, 5.23, 37.33], [-7.36, 6.59, 37.33], [-7.94, 4.04, 36.28], [-11.69, 7.18, 36.27], [-5.43, 10.31, 35.41], [-7.69, 7.35, 35.42], [-6.03, 6.38, 35.01], [-8.94, 6.07, 35.01], [-7.6, 8.16, 33.68], [-4.97, 9.69, 33.67], [-11.13, 5.34, 32.06], [-8.25, 5.84, 31.95], [-7.32, 7.58, 31.91], [-9.5, 4.33, 31.87], [-9.05, 8.07, 31.07], [-5.26, 4.63, 31.26], [0.1, 5.93, 48.76], [-3.78, 9.54, 48.7], [-1.56, 6.47, 47.88], [-5.0, 8.24, 47.88], [-3.33, 7.28, 47.74], [-0.56, 8.14, 47.74], [-5.1, 8.87, 46.1], [-1.34, 5.88, 46.1], [-2.89, 7.7, 44.81], [-5.55, 6.51, 44.79], [-4.59, 8.22, 44.38], [-1.22, 6.72, 44.38], [-5.47, 4.06, 43.54], [-2.83, 5.42, 43.54], [-4.5, 7.36, 42.47], [-1.56, 7.49, 42.47], [-5.39, 3.21, 41.63], [-3.17, 6.19, 41.63], [-7.11, 3.67, 41.22], [-4.45, 4.93, 41.24], [-2.96, 7.0, 39.91], [-4.85, 2.61, 39.9], [-0.71, 5.93, 38.58], [-4.48, 9.14, 38.57], [-2.43, 6.41, 38.17], [-5.76, 7.88, 38.17], [-4.42, 6.72, 37.33], [-1.78, 8.07, 37.33], [-2.33, 5.54, 36.27], [-6.11, 8.67, 36.27], [-4.33, 5.84, 35.45], [-2.12, 8.83, 35.45], [-0.45, 7.86, 35.0], [-3.39, 7.57, 35.04], [-6.47, 3.8, 33.78], [-3.8, 5.17, 33.75], [-5.51, 6.91, 32.13], [-2.65, 7.36, 32.36], [-6.18, 3.19, 32.03], [-3.84, 5.93, 32.03], [-3.46, 9.36, 31.16], [0.39, 6.15, 31.06], [-6.6, 8.91, 48.76], [2.92, 6.56, 48.7], [-8.26, 9.44, 47.88], [1.7, 5.26, 47.88], [-10.03, 10.25, 47.74], [-7.26, 11.12, 47.74], [1.6, 5.89, 46.1], [-8.04, 8.86, 46.1], [-9.59, 10.68, 44.81], [1.15, 3.53, 44.79], [2.11, 5.24, 44.38], [-7.92, 9.7, 44.38], [-12.17, 7.03, 43.54], [-9.53, 8.39, 43.54], [2.2, 4.38, 42.47], [-8.26, 10.46, 42.47], [-12.09, 6.18, 41.63], [-9.87, 9.16, 41.63], [-0.41, 0.7, 41.22], [-11.15, 7.91, 41.24], [-9.66, 9.98, 39.91], [-11.55, 5.58, 39.9], [-7.41, 8.91, 38.58], [2.22, 6.17, 38.57], [-9.13, 9.38, 38.17], [0.94, 4.91, 38.17], [2.28, 3.74, 37.33], [-8.48, 11.05, 37.33], [-9.04, 8.5, 36.27], [0.59, 5.69, 36.26], [-11.02, 8.83, 35.43], [-8.81, 11.82, 35.42], [-7.15, 10.84, 35.0], [3.34, 4.58, 35.02], [0.24, 0.76, 33.7], [-10.53, 8.16, 33.71], [1.16, 3.92, 32.06], [-9.41, 10.35, 32.17], [-12.92, 6.11, 31.92], [-10.6, 8.83, 31.95], [-1.23, 0.59, 31.09], [-6.35, 9.01, 31.07]], "largest_force_eV_per_A": 0.057}, "run_times": ["structure search with the learned potential PET-MAD and D3 (240 atoms): 515 s on 16 vCPUs (Intel Xeon).", "r²SCAN+rVV10 potentials and edges of a bulk crystal in our DFT code, 2 runs (3 to 14 atoms): 4 to 9 s each on 16 vCPUs (AMD EPYC, Intel Xeon).", "HSE06 band edges of a bulk crystal in our DFT code, 2 runs (3 to 14 atoms): 7 to 10 s each on 16 vCPUs (AMD EPYC).", "r²SCAN+rVV10 relaxation of a slab in our DFT code, 3 runs (72 to 240 atoms): 109 to 1,888 s each on 16 vCPUs (AMD EPYC).", "r²SCAN+rVV10 single point of a slab in our DFT code, 3 runs (72 to 240 atoms): 97 to 973 s each on 16 vCPUs (AMD EPYC)."]}